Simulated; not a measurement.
{"property": "cleavage with guests", "host": "MoSi2", "host_structure": "C11b", "plane": "(0 0 1)", "guest": "Sc on Mo sites", "coverage": "2.44 per nm², which is 1 in 4 of the plane's own cells", "series": ["The cleavage of C11b MoSi2 on (0 0 1), with guests on Mo sites, 1 in 4 cells", "The cleavage of C11b MoSi2 on (0 0 1), with Sc on Mo sites"], "definition": "The guests lie in an ordered sheet at the cut. The work of separation is the energy to part the crystal at a cut, per unit area, and so is the sum of the two new faces' energies. The rigid one moves the two sides apart with no atom relaxed, and the traction is its slope with the opening. The relaxed work's change for each guest is the guest's energy on the new face less that in the crystal, which is the segregation energy in Rice and Wang's theory of embrittlement. A negative one weakens the crystal. The number of guests is fixed, as in a fast fracture, and every cell is neutral. The relaxed work takes them from their lowest form in the crystal to their lowest on a face, and the rigid one parts the crystal as it has relaxed around them. The rigid values are those of one cut. The cut one layer further along, or one that leaves the guests on the other half, can be weaker. Other defects of the same atoms in the crystal, such as an interstitial guest beside a vacancy, weren't searched, and may be lower. The z axis is the plane's normal, so a slab's upper face is (0 0 1).", "method": "r²SCAN in VASP 6.6.1 (a patched build), on 36 sites that are 11.7 Å thick, in a cell of 6.40 × 6.40 Å, with about 12.5 Å of vacuum once they're apart. The learned potential PET-MAD ranked the plane's cuts, of which r²SCAN's lowest was taken, and searched the clean faces for a reconstruction in this cell. It then relaxed the guest from the faces' outermost Mo sites, and from each sort of Mo site in the crystal, in 22 relaxations. r²SCAN relaxed the lowest forms, and every value and structure here is DFT's. In the crystal the plane's lattice and the cell's lean were held, and its height relaxed on the coarser mesh, so the traction at no opening isn't quite zero. Moments were tried with the guest in the crystal and on a face. In the guest's relaxations, the host's own atoms were given moments only on a face whose clean form has some. Proposed forms in which a layer peels off were left out, since in a metastable crystal they begin another phase. So were clean faces on which the search's heat or hard shakes had put an atom on another element's site, or sunk one metal below another, which takes diffusion. The slab's middle, with 12 of its atoms, was held as in the crystal. The rest was relaxed on 16 k-points, and the energy is on 49 k-points, with Methfessel–Paxton smearing of 0.2 eV and, where its faces differ, a dipole correction. A relaxation had that only if the slab has a gap and its two vacuum levels differ by over 1 eV. The closed cell has the same points in the plane, and its cut was opened by lengthening its third vector, with fewer points along that as it opens, which can move the curve's tail by up to 3% of the work. All values are from plane waves to 600 eV and the PAW datasets Mo_sv_GW, Si and Sc_sv_GW. Stresses were corrected for the basis's Pulay stress. Moments, parallel on each face, were tried on any d elements among the atoms that lose bonds. A magnetic state is given if it's over 4 meV lower, so where moments are just setting in, a traction can be too high by a few per cent of the peak. PBEsol, RPBE and r²SCAN+rVV10 repeated the key energies, and the traction at r²SCAN's peak, as single points on its structures, strained to their own lattices, but for r²SCAN+rVV10, which is on r²SCAN's. The other functionals had the starting moments of r²SCAN's magnetic states, and tried no others. Bader's charges are from critic2. Neighbours are listed out to 3.14 Å, or to 1.22 times the nearest one's distance if that is more, and gaps are those on the k-mesh. There is no spin–orbit coupling, zero-point motion or temperature.", "known_errors": "Values of this sort haven't been checked against measurements. In a few tests, a finer k-mesh, a thicker slab or single points in a second code, our DFT code, moved a guest's change in the relaxed work by about 0.01 eV, or under 1% of its cell's work. A harder search of 9 random cases moved none by over 0.01 eV. Those forms are included, but a face, or a guest on a site, may have a lower one too. The changes in the rigid work and the traction depend far more on the guest's form, and on how it lies to the cut: with N in AlN, two equally low forms give the first as 0.0 and −1.0 eV. ", "change_in_the_relaxed_work_eV_per_guest": {"r2SCAN": -2.12, "PBEsol": -1.9, "RPBE": -1.9, "r2SCAN+rVV10": -2.14}, "agreement_on_that_change": "The methods agree on the sign. They span 0.24 eV, or 12% of their mean size.", "change_in_the_relaxed_work_percent": {"r2SCAN": -16.8, "PBEsol": -14.1, "RPBE": -16.8, "r2SCAN+rVV10": -15.3}, "change_in_the_rigid_work_eV_per_guest": {"r2SCAN": -1.17, "PBEsol": -1.04, "RPBE": -1.04, "r2SCAN+rVV10": -1.2}, "change_in_the_peak_traction_percent": {"r2SCAN": -8.1, "PBEsol": -7.5, "RPBE": -7.9, "r2SCAN+rVV10": -8.0}, "agreement_on_the_traction's_change": "The methods agree on the sign. They span 0.6 percentage points, or 8% of their mean size.", "relaxed_work_of_separation_J_per_m2": {"with_guests": {"r2SCAN": 4.1, "PBEsol": 4.53, "RPBE": 3.61, "r2SCAN+rVV10": 4.64}, "clean": {"r2SCAN": 4.93, "PBEsol": 5.27, "RPBE": 4.35, "r2SCAN+rVV10": 5.48}}, "peak_traction_GPa": {"with_guests": {"r2SCAN": 32.5, "PBEsol": 33.2, "RPBE": 29.7, "r2SCAN+rVV10": 33.4}, "clean": {"r2SCAN": 35.4, "PBEsol": 35.8, "RPBE": 32.2, "r2SCAN+rVV10": 36.3}}, "cut": {"bonds_broken_in_the_cell": "8 Mo–Si of 2.62 Å, 16 Si–Si of 2.63 Å", "outermost_atoms": "4 Si on both faces", "gap_between_its_atomic_planes_ang": 1.33}, "perfect_crystal_r2SCAN": {"space_group": "I4/mmm (139)", "conventional_cell_to_which_the_indices_refer": {"a_ang": 3.202, "c_ang": 7.817}, "atoms": [{"element": "Si", "neighbours_ang": "1 Si at 2.575, 4 Mo at 2.605, 1 Mo at 2.621, 4 Si at 2.628", "bader_charge_e": -0.05}, {"element": "Mo", "neighbours_ang": "8 Si at 2.605, 2 Si at 2.621", "bader_charge_e": 0.09}]}, "guest_in_the_crystal_r2SCAN": {"distance_from_the_cut's_middle_ang": 2.0, "neighbours_ang": "10 Si at 2.674, 4 Mo at 3.202", "bader_charge_e": 1.33, "expansion_along_the_normal_ang": 0.11, "starts_on_the_coarser_mesh": [{"start": "one of the search's", "ended": "as the one given"}], "structure": {"cell_ang": [[6.404, 0.0, 0.0], [0.0, 6.404, 0.0], [-1.601, -1.601, 11.833]], "atoms_ang": ["Si 0.000 0.000 0.697", "Mo 1.606 -1.596 1.991", "Si 0.001 -0.001 3.278", "Si 1.601 -1.601 4.604", "Mo 3.197 -3.196 5.898", "Si 1.602 -1.600 7.193", "Si 3.166 -3.166 8.524", "Si 3.166 -3.166 11.197", "Si 0.000 3.202 0.703", "Mo 1.606 1.595 1.991", "Si 0.000 3.202 3.269", "Si 1.602 1.600 4.611", "Mo 3.197 -0.005 5.898", "Si 1.601 1.601 7.192", "Si 3.166 -0.036 8.525", "Mo 4.803 -1.601 9.861", "Si 3.165 -0.037 11.199", "Si 3.201 -0.001 0.696", "Mo 4.797 -1.596 1.991", "Si 3.202 0.000 3.285", "Si 4.802 -1.600 4.611", "Mo 6.409 -3.197 5.896", "Si 4.803 -1.601 7.192", "Si 6.441 -3.165 8.522", "Mo 8.005 -4.803 9.861", "Si 6.440 -3.166 11.196", "Si 3.202 3.202 0.697", "Mo 4.798 1.596 1.993", "Si 3.201 3.203 3.278", "Si 4.803 1.601 4.620", "Mo 6.410 -0.005 5.898", "Si 4.803 1.601 7.186", "Si 6.440 -0.036 8.524", "Mo 8.005 -1.601 9.861", "Si 6.440 -0.036 11.197", "Sc 4.803 -4.803 9.861"]}}, "guest_on_a_face_r2SCAN": {"face": "upper", "height_over_the_host's_outermost_atom_ang": -0.71, "neighbours_ang": "4 Si at 2.615, 4 Si at 2.899", "bader_charge_e": 1.45, "work_function_eV": {"upper_face": 4.39, "lower_face": 4.59}, "starts_on_the_coarser_mesh": [{"start": "one of the search's", "ended": "as the one given"}], "structure": {"cell_ang": [[6.404, 0.0, 0.0], [0.0, 6.404, 0.0], [0.0, 0.0, 22.9]], "atoms_ang": ["Si -0.002 0.003 6.355", "Mo 1.602 -1.602 7.570", "Si 0.004 -0.003 8.844", "Si 1.602 -1.602 10.159", "Mo 3.203 -3.203 11.446", "Si 1.602 -1.602 12.734", "Si 3.228 -3.227 14.077", "Si 3.025 -3.025 16.643", "Si -0.002 3.198 6.355", "Mo 1.602 1.600 7.577", "Si 0.004 3.204 8.844", "Si 1.602 1.600 10.159", "Mo 3.203 -0.001 11.446", "Si 1.602 1.600 12.734", "Si 3.228 0.024 14.077", "Mo 4.804 -1.602 15.309", "Si 3.025 -0.179 16.643", "Si 3.207 0.003 6.355", "Mo 4.804 -1.602 7.577", "Si 3.201 -0.003 8.844", "Si 4.804 -1.602 10.159", "Mo 6.405 -3.203 11.446", "Si 4.804 -1.602 12.734", "Si 6.381 -3.227 14.077", "Mo 8.006 -4.804 15.309", "Si 6.583 -3.025 16.643", "Si 3.207 3.198 6.355", "Mo 4.804 1.600 7.585", "Si 3.201 3.204 8.844", "Si 4.804 1.600 10.159", "Mo 6.405 -0.001 11.446", "Si 4.804 1.600 12.734", "Si 6.381 0.024 14.077", "Mo 8.006 -1.602 15.256", "Si 6.583 -0.179 16.643", "Sc 4.804 -4.804 15.930"]}}, "clean_slab_r2SCAN": {"work_function_eV": 4.6, "largest_move_from_the_crystal's_sites_ang": 0.11}, "rigid_opening_with_guests_r2SCAN": {"columns": ["opening_ang", "energy_J_per_m2", "traction_GPa"], "rows": ["0 | 0.0 | -0.5", "0.25 | 0.36 | 25.0", "0.45 | 0.94 | 31.6", "0.57 | 1.326 | 32.5", "0.65 | 1.585 | 32.2", "0.9 | 2.355 | 28.7", "1.4 | 3.485 | 16.3", "2.2 | 4.224 | 4.8", "apart | 4.584 | –"]}, "rigid_opening_clean_r2SCAN": {"columns": ["opening_ang", "energy_J_per_m2", "traction_GPa"], "rows": ["0 | 0.0 | 0.0", "0.25 | 0.401 | 27.4", "0.45 | 1.034 | 34.5", "0.58 | 1.489 | 35.4", "0.65 | 1.736 | 35.1", "0.9 | 2.577 | 31.8", "1.4 | 3.857 | 18.7", "2.2 | 4.687 | 5.09", "apart | 5.039 | –"]}, "run_times": ["r²SCAN relaxation of the crystal, in VASP (3 atoms): 440 s on 16 vCPUs (AMD EPYC).", "a search of cuts and their faces on the learned potential PET-MAD (9 atoms): 59 s on 16 vCPUs (Intel Xeon).", "r²SCAN relaxation of a slab, in VASP (9 atoms): 159 s on 16 vCPUs (Intel Xeon).", "r²SCAN trial of moments, in VASP (9 atoms): 284 s on 16 vCPUs (AMD EPYC).", "r²SCAN relaxation of a slab, from a shake, in VASP (9 atoms): 330 s on 16 vCPUs (AMD EPYC).", "a search of faces in a wider cell on the learned potential PET-MAD (36 atoms): 459 s on 16 vCPUs (AMD EPYC).", "r²SCAN relaxation of a slab, in VASP, 2 runs (36 atoms): 299 to 846 s each on 32 vCPUs (AMD EPYC).", "r²SCAN trial of moments, in VASP, 3 runs (36 atoms): 759 to 1,728 s each on 32 vCPUs (AMD EPYC).", "r²SCAN relaxation of a slab, from a shake, in VASP (36 atoms): 1,895 s on 32 vCPUs (AMD EPYC).", "a search of a guest's sites on the learned potential PET-MAD (36 atoms): 89 s on 16 vCPUs (Intel Xeon).", "r²SCAN single point of the closed cell, in VASP, 3 runs (36 atoms): 225 to 754 s each on 32 vCPUs (AMD EPYC, Intel Xeon).", "r²SCAN single point of a slab, in VASP, 4 runs (36 atoms): 482 to 3,139 s each on 32 vCPUs (AMD EPYC, Intel Xeon).", "r²SCAN single point of a partly opened cut, in VASP, 14 runs (36 atoms): 485 to 972 s each on 32 vCPUs (AMD EPYC, Intel Xeon).", "PBEsol relaxation of the crystal, in VASP (3 atoms): 74 s on 16 vCPUs (AMD EPYC).", "PBEsol single point of the closed cell, in VASP, 2 runs (36 atoms): 348 to 400 s each on 32 vCPUs (AMD EPYC).", "PBEsol single point of a slab, in VASP, 4 runs (36 atoms): 273 to 480 s each on 32 vCPUs (AMD EPYC, Intel Xeon).", "PBEsol single point of a partly opened cut, in VASP, 2 runs (36 atoms): 374 to 517 s each on 32 vCPUs (AMD EPYC).", "RPBE relaxation of the crystal, in VASP (3 atoms): 117 s on 16 vCPUs (AMD EPYC).", "RPBE single point of the closed cell, in VASP, 2 runs (36 atoms): 337 to 392 s each on 32 vCPUs (AMD EPYC, Intel Xeon).", "RPBE single point of a slab, in VASP, 4 runs (36 atoms): 384 to 747 s each on 32 vCPUs (AMD EPYC).", "RPBE single point of a partly opened cut, in VASP, 2 runs (36 atoms): 376 to 455 s each on 32 vCPUs (AMD EPYC, Intel Xeon).", "r²SCAN+rVV10 single point of the closed cell, in VASP, 2 runs (36 atoms): 371 to 729 s each on 32 vCPUs (AMD EPYC).", "r²SCAN+rVV10 single point of a slab, in VASP, 4 runs (36 atoms): 496 to 1,647 s each on 32 vCPUs (AMD EPYC).", "r²SCAN+rVV10 single point of a partly opened cut, in VASP, 2 runs (36 atoms): 942 to 1,110 s each on 32 vCPUs (AMD EPYC).", "r²SCAN relaxation of the crystal with its guest, in VASP (36 atoms): 551 s on 32 vCPUs (AMD EPYC)."]}